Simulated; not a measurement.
{"property": "local vibrational modes of a defect", "host": "diamond", "formula": "C", "defect": "Be on a site of C paired with O on a site of C", "symbol": "Be_C–O_C", "charge": "-1", "space_group_of_the_host": "Fd-3m", "series": ["Local modes of Be on a site of C paired with another defect, in diamond", "Local modes of Be_C–O_C in diamond, by charge", "Local modes of Be_C–O_C(-1) across hosts"], "method": "Every value is calculated by DFT, and not measured, in the plane-wave PAW program VASP 6.6.1, and is in the meta-GGA r²SCAN unless it's under another method's name. The cell has 96 sites, on the lattice of r²SCAN in our DFT code, with one mean-value k-point, a cutoff of 500 eV and the PAW files Be, C_GW_new and O_GW_new. Its charge has a uniform background, and its forces no correction for that. Each run began with a rough one in PBEsol, from neutral atoms, whose mismatch in charge can set off a BRMIX warning there. The form and spin that it starts from were the lowest at this charge in HSE06, in a search of many sites, shapes and spins in our DFT code, on an earlier build, in which this charge is stable for some Fermi levels. That leaves out states whose carrier spreads into the host's bands. Such a search misses a lower form in about 4% of cases. r²SCAN relaxed that start, and moved each light atom (O#1 and Be#2) by ±0.02 Å along three axes. The other force constants began as the perfect supercell's in r²SCAN, with guessed springs for new bonds. Those that a local mode needs were then calculated, by further moves along it, until at least 95% of it lay along calculated moves. That analysis is by our own code. To compare methods, the screened hybrid HSE06 and the GGAs PBEsol and RPBE were each set to relax the defect in that cell, and to move one light atom there along its stiffest axis. All keep that one lattice. Each method's own would change its values. There is no dispersion term, spin–orbit coupling, temperature or zero-point expansion of the lattice.", "lab_check": "For modes of heavier atoms, r²SCAN passed a check against 45 measured lines in semiconductors, with none in an oxide. It found no mode for one. Its harmonic values of the rest were 2.0% off on average and 9% at worst, and its changes between defects in one host were 8% off, with the right sign in 269 of the 270 that were over 3%. HSE06 was about 2% off, and PBEsol and RPBE 3 to 4% too low. Over both H and heavier atoms, 45 isotope shifts were 4.6% off. Most of the measured lines were read in abstracts, reviews and tables, and no mode in a gap of the host's bands was among them.", "known_error": "In 95 defects in oxides, nitrides and other crystals with wide gaps, a cell of about twice this size changed local modes by 0.5% on average and 2.6% at most, but for one that relaxed otherwise. A 2×2×2 k-mesh changed those of about 120 defects by 0.2% on average and 3% at most. Harder PAW files at 950 eV changed 115 defects' modes by 0.5% on average and 7% at most. Moving every atom changed three defects' by at most 0.2%. A mode near a band's edge can count as local in one cell and not in another, and one can be missed if it's weakly localised, above all in a gap, or if it lies mostly on a displaced neighbour. Under 1,000 cm⁻¹ HSE06's values, which come from its forces, are now and then rough. ", "definitions": "A local mode here lies outside the perfect crystal's phonon bands (over 1% above their top, or in a gap and 2.5% clear of them), and has at least 30% of its kinetic energy on the light atoms and their neighbours. The defect's other atoms may have modes of their own, which are given apart, and only where they were calculated and lie over 2% above the bands. The point group is that of the atoms within about 3 Å of the defect, to 0.05 Å. Modes that it makes degenerate are given as one, at their mean, since the cell's shape and its k-points can split them, and can lower the point group too. Wavenumbers are harmonic unless they're called anharmonic, and are for each element's commonest isotope. Whether a mode shows in infrared absorption or Raman scattering isn't calculated. A light atom's force constants and own wavenumbers are with every other atom held, along its three principal axes, and aren't lines of a spectrum. Its quartiles are those of the wavenumbers among which its kinetic energy along that axis is shared once all atoms move. Inside the host's bands these are rough, since they rest mostly on the perfect crystal's force constants, and are no sharp lines. A small v is a vacancy.", "structure_in_r²SCAN": {"shape": "One O lies on a 4-fold site of C, with 2 C at 1.45 to 1.46 Å and 1 Be at 1.62 Å. One Be lies on a 4-fold site of C, with 1 O at 1.62 Å and 3 C at 1.64 Å. Those two atoms are 1.62 Å apart.", "point_group": "Cs", "atoms_Å": {"O#1": "0.000 0.000 0.000", "Be#2": "0.826 -1.123 0.818", "C#3": "-0.940 0.718 0.842", "C#4": "0.847 0.715 -0.954", "C#5": "1.770 -0.183 1.768", "C#6": "1.739 -2.079 -0.152", "C#7": "-0.142 -2.074 1.739", "C#8": "-1.116 -1.326 -1.124"}, "largest_force_left_eV/Å": 0.005}, "electrons_in_r²SCAN": {"net_spin_μB": 1, "moments_in_the_atoms'_spheres_μB": {"O#1": 0.09, "C#8": 0.52}, "least_gap_within_one_spin_at_the_k_point_eV": 2.79, "energies_of_other_net_spins_above_it_unrelaxed_eV": {"3 μB": 4.07}}, "top_of_the_host's_phonon_bands_in_r²SCAN": "1349 cm⁻¹, from the force constants of a perfect cell of 216 sites.", "local_modes": "In r²SCAN none was found about O#1 and Be#2, whose motion is shared among the host's own modes, or only weakly localised.", "light_atoms_in_r²SCAN": [{"atom": "O#1", "neighbours_Å": {"C#3": 1.452, "C#4": 1.462, "Be#2": 1.616}, "principal_axes": [{"axis": "0.46 -0.89 -0.01", "force_constant_eV/Å²": 35.4, "own_wavenumber_cm⁻¹": 776, "quartiles_cm⁻¹": [500, 730, 940]}, {"axis": "0.59 0.31 -0.75", "force_constant_eV/Å²": 32.3, "own_wavenumber_cm⁻¹": 741, "quartiles_cm⁻¹": [520, 660, 900]}, {"axis": "-0.67 -0.34 -0.66", "force_constant_eV/Å²": 21.7, "own_wavenumber_cm⁻¹": 607, "quartiles_cm⁻¹": [460, 530, 640]}]}, {"atom": "Be#2", "neighbours_Å": {"O#1": 1.616, "C#5": 1.637, "C#6": 1.639, "C#7": 1.64}, "principal_axes": [{"axis": "0.70 -0.04 -0.72", "force_constant_eV/Å²": 33.3, "own_wavenumber_cm⁻¹": 1002, "quartiles_cm⁻¹": [730, 1020, 1220]}, {"axis": "-0.39 -0.86 -0.33", "force_constant_eV/Å²": 32.0, "own_wavenumber_cm⁻¹": 983, "quartiles_cm⁻¹": [710, 1020, 1190]}, {"axis": "0.60 -0.51 0.62", "force_constant_eV/Å²": 21.9, "own_wavenumber_cm⁻¹": 812, "quartiles_cm⁻¹": [680, 840, 920]}]}], "own_wavenumber_of_Be#2_along_its_stiffest_axis": {"by_method_cm⁻¹": {"r²SCAN": 1002, "HSE06": 1009, "PBEsol": 991, "RPBE": 1001}, "methods'_range_as_%_of_their_mean": 1.8}, "bonds_by_method_Å": {"mean from O#1 to C#3 and C#4": {"r²SCAN": 1.457, "HSE06": 1.446, "PBEsol": 1.459, "RPBE": 1.464}, "Be#2–O#1": {"r²SCAN": 1.616, "HSE06": 1.619, "PBEsol": 1.614, "RPBE": 1.615}}, "host_crystal": {"primitive_cell_Å": ["0.0000 1.7799 -1.7799", "-1.7799 -1.7799 0.0000", "0.0000 1.7799 1.7799"], "supercell_matrices": {"96 sites": [[2, 4, 4], [0, 4, 1], [-2, 0, 3]]}}, "run_times": ["r²SCAN relaxation, force constants and local modes, in VASP, in the small cell (96 atoms): 1,402 s on 16 vCPUs (Intel Xeon).", "HSE06 relaxation and displacements, in VASP, in the small cell (96 atoms): 745 s on 32 vCPUs (Intel Xeon).", "PBEsol relaxation and displacements, in VASP, in the small cell (96 atoms): 640 s on 16 vCPUs (AMD EPYC).", "RPBE relaxation and displacements, in VASP, in the small cell (96 atoms): 412 s on 16 vCPUs (AMD EPYC).", "r²SCAN single point at another spin, in VASP, in the small cell (96 atoms): 116 s on 16 vCPUs (AMD EPYC)."]}